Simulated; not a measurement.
{"formula": "AgSiF6", "space_group": "P-1", "property": "band gap", "method": {"name": "HSE06, without phonons or spin–orbit coupling", "program": "dft", "known_error": "We have no test on such magnets, and in our tests on 44 magnetic insulators of 3d metals HSE06 missed the measured gap by 0.7 eV on average."}, "notes": ["The least direct gap is taken within one spin.", "HSE06's band edges were sought on its k-mesh, at points where the ground state's bands lie at or near their edges, and where its own levels pointed to a narrower gap. So a place that symmetry doesn't fix is usually taken from those bands, and is only rough.", "Coordinates of k are in the reciprocal axes of the conventional cell.", "The remaining notes are on the crystal's structure and ground state.", "r²SCAN can choose the wrong magnetic order, or give one to a crystal that really has none."], "caution": "The crystal's structure or ground state is in some doubt; see the notes after the results.", "structure": {"cell": {"a": 4.832, "b": 4.94, "c": 5.177, "alpha": 114.98, "beta": 90.67, "gamma": 117.09}, "sites": [["Ag", "1a", 0, 0, 0], ["Si", "1f", 0.5, 0, 0.5], ["F", "2i", 0.1666, 0.6238, 0.3022], ["F", "2i", 0.2906, 0.1523, 0.7279], ["F", "2i", 0.4299, 0.1549, 0.2808]], "relaxed_in": "r²SCAN", "starting_structure": "a guess, made by putting other elements into another crystal's structure, and relaxing or resizing it with learned potentials"}, "values": {"band_gap_eV": 2.86, "gap_type": "indirect", "valence_top_at": "zone-boundary point k = (0, 0.5, 0)", "conduction_bottom_at": "near k = (0.16, 0.21, −0.48)", "least_direct_gap_eV": 2.99, "least_direct_gap_at": "zone-boundary point k = (0, 0.5, 0)", "sizes_of_the_largest_moments_within_atomic_spheres_μB": {"Ag": 0.68}}, "ground_state": {"method": "r²SCAN", "program": "dft", "energy_above_hull_meV_per_atom": 4, "band_gap_eV": 1.0, "magnetic_order": "ferromagnetic", "kind_of_order_is_decided_in_this_method": false}, "notes_on_the_results": {"notes": ["Both edges belong to the minority spin.", "The remaining notes are on the crystal's structure and ground state.", "The magnetic order is undecided, since the lowest states are too close to rank with confidence.", "The gap depends on the order: in r²SCAN and on the same k-points, another state, with opposed spins and no net moment, has a gap that is 0.10 eV wider."]}, "run_times": {"this_property": ["HSE06 single point with band energies (8 atoms, 80 k-points, bands at 7 k-points, spin-polarised): 22 s on 16 vCPUs (AMD EPYC)."]}}